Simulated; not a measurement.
{"material": "amorphous Si₈₁Al₁₉ oxide", "family": "silicate, aluminate and oxynitride glasses", "design": {"Al": 19, "Mg": 0, "Sr": 0, "La": 0, "Y": 0, "Sc": 0, "Ta": 0, "Ti": 0, "nitrogen": 0}, "nominal_atomic_percent": {"Si": 27.88, "Al": 6.54, "O": 65.58}, "method": "One small cell of this glass, which a learned potential quenched from the melt. r²SCAN in the DFT code relaxed the atoms without spin, in a cell whose volume the potential had set, and HSE06 was run on the result. A gap lies between a cell's highest filled and lowest empty levels at Γ, so tail and defect states count. The formation energy is from the elements' crystals and O₂ and N₂ molecules, with no correction. The quench is many orders of magnitude faster than any real melt's, and the glass has no hydrogen or pores, so a deposited film may be denser or lighter. This composition may crystallise or unmix when it is really melted.", "check_against_measurements": "None of these values has been checked against measurements.", "atoms_in_the_cell": {"Al": 6, "O": 53, "Si": 22}, "shows_crystalline_order": false, "formation_energy_ev_per_atom": -2.948, "r2scan_gap_ev": 4.929, "hse06_gap_ev": 6.042, "relaxation": {"converged": true, "steps": 6, "energy_change_ev": -0.084, "largest_force_left_ev_per_angstrom": 0.042}, "structure_from_the_learned_potential": {"cubic_cell_side_angstrom": 10.618, "positions_angstrom": {"Al": [[1.538, 8.437, 6.279], [9.788, 3.524, 8.544], [8.654, 7.171, 0.701], [0.374, 6.57, 9.21], [0.868, 1.381, 8.891], [0.39, 1.01, 6.3]], "O": [[4.217, 10.168, 3.655], [2.594, 8.767, 7.595], [6.773, 7.7, 8.222], [3.044, 8.365, 2.243], [7.893, 3.163, 6.791], [4.559, 3.78, 10.526], [10.38, 4.606, 5.466], [1.355, 6.428, 2.167], [10.106, 6.206, 0.309], [0.213, 5.043, 8.142], [1.068, 4.157, 0.945], [2.181, 8.866, 4.761], [3.802, 9.125, 9.917], [8.336, 4.362, 8.937], [9.548, 10.534, 3.109], [6.154, 6.819, 3.951], [0.498, 1.39, 4.631], [3.635, 2.417, 5.435], [1.854, 1.888, 10.267], [3.747, 3.117, 8.084], [8.547, 6.172, 4.624], [10.186, 2.663, 10.034], [7.969, 8.816, 4.424], [8.144, 8.39, 10.322], [8.364, 3.432, 4.282], [8.472, 9.747, 8.08], [8.389, 0.867, 5.224], [5.729, 5.094, 1.965], [1.639, 10.479, 2.794], [6.169, 5.182, 7.642], [4.267, 6.919, 8.425], [0.176, 9.795, 6.616], [0.249, 10.404, 9.115], [4.383, 1.164, 9.704], [8.184, 7.263, 2.294], [0.284, 1.876, 1.949], [1.145, 6.725, 6.305], [10.2, 7.864, 8.405], [1.938, 1.463, 7.22], [10.292, 2.085, 7.583], [9.893, 4.919, 2.752], [6.239, 9.985, 9.487], [6.834, 0.167, 3.153], [2.026, 4.132, 6.503], [6.012, 6.005, 10.155], [6.182, 2.079, 5.268], [5.095, 10.541, 1.211], [1.944, 7.135, 9.6], [5.223, 4.288, 4.396], [3.659, 6.154, 0.801], [3.686, 6.085, 3.387], [4.872, 1.96, 3.042], [6.213, 2.763, 8.76]], "Si": [[5.269, 0.387, 2.743], [4.925, 2.703, 4.5], [0.293, 5.389, 1.596], [2.756, 9.468, 3.409], [9.297, 4.779, 4.275], [7.748, 2.383, 5.378], [4.695, 2.682, 9.316], [2.935, 6.777, 2.125], [5.226, 5.586, 3.448], [7.709, 7.314, 3.821], [0.736, 2.602, 0.575], [2.858, 2.782, 6.8], [0.822, 5.191, 6.541], [7.396, 8.974, 9.032], [3.119, 8.011, 8.9], [4.967, 5.223, 0.533], [4.844, 10.332, 10.236], [0.343, 0.768, 3.148], [10.077, 9.433, 8.124], [8.177, 10.383, 3.983], [7.103, 3.895, 8.036], [5.793, 6.47, 8.58]]}}, "structure_relaxed_by_dft": {"cubic_cell_side_angstrom": 10.618, "positions_angstrom": {"Al": [[1.562, 8.444, 6.275], [9.789, 3.504, 8.519], [8.691, 7.216, 0.723], [0.399, 6.571, 9.194], [0.858, 1.38, 8.929], [0.419, 1.0, 6.294]], "O": [[4.149, 10.186, 3.627], [2.587, 8.793, 7.607], [6.793, 7.692, 8.243], [2.999, 8.382, 2.2], [7.882, 3.154, 6.814], [4.526, 3.785, 10.518], [10.402, 4.61, 5.478], [1.369, 6.4, 2.186], [10.117, 6.213, 0.327], [0.223, 5.033, 8.147], [1.051, 4.14, 0.919], [2.134, 8.864, 4.723], [3.816, 9.128, 9.914], [8.359, 4.374, 8.935], [9.499, 10.54, 3.101], [6.174, 6.809, 3.937], [0.496, 1.366, 4.622], [3.621, 2.413, 5.41], [1.862, 1.84, 10.323], [3.797, 3.112, 8.06], [8.56, 6.17, 4.641], [10.234, 2.621, 9.982], [7.97, 8.812, 4.435], [8.178, 8.41, 10.327], [8.378, 3.438, 4.313], [8.479, 9.749, 8.075], [8.359, 0.872, 5.22], [5.713, 5.087, 1.956], [1.582, 10.477, 2.747], [6.175, 5.185, 7.65], [4.273, 6.939, 8.413], [0.18, 9.788, 6.62], [0.242, 10.403, 9.125], [4.409, 1.16, 9.688], [8.209, 7.263, 2.308], [0.225, 1.895, 1.955], [1.182, 6.723, 6.337], [10.206, 7.857, 8.41], [1.955, 1.454, 7.24], [10.295, 2.075, 7.556], [9.913, 4.908, 2.775], [6.26, 9.981, 9.501], [6.78, 0.143, 3.188], [2.037, 4.114, 6.519], [6.002, 5.991, 10.146], [6.166, 2.104, 5.258], [5.093, 10.545, 1.207], [1.958, 7.137, 9.593], [5.195, 4.301, 4.382], [3.667, 6.159, 0.802], [3.703, 6.137, 3.378], [4.854, 1.968, 3.032], [6.243, 2.789, 8.817]], "Si": [[5.228, 0.388, 2.742], [4.906, 2.714, 4.479], [0.302, 5.372, 1.606], [2.701, 9.476, 3.374], [9.314, 4.779, 4.298], [7.733, 2.386, 5.393], [4.71, 2.686, 9.32], [2.938, 6.791, 2.108], [5.224, 5.596, 3.432], [7.721, 7.309, 3.84], [0.729, 2.575, 0.576], [2.872, 2.76, 6.8], [0.848, 5.195, 6.556], [7.415, 8.974, 9.024], [3.128, 8.024, 8.897], [4.96, 5.217, 0.523], [4.859, 10.328, 10.234], [0.3, 0.765, 3.134], [10.083, 9.432, 8.125], [8.141, 10.385, 3.988], [7.109, 3.91, 8.054], [5.793, 6.473, 8.577]]}}, "run_times": ["a learned potential's quench at 7 K/ps in LAMMPS, 4 melts to a run, 4 runs (398 to 401 atoms): 3,487 to 4,278 s each on 4 vCPUs (AMD EPYC).", "a learned potential's quench of 6 small cells in LAMMPS (81 atoms): 221 s on 4 vCPUs (AMD EPYC).", "r²SCAN relaxation, 6 runs (79 to 81 atoms): 23 to 56 s each on 16 vCPUs (Intel Xeon).", "r²SCAN single point, 6 runs (79 to 81 atoms): 6 to 12 s each on 16 vCPUs (Intel Xeon).", "HSE06 single point, 6 runs (79 to 81 atoms): 12 to 32 s each on 16 vCPUs (AMD EPYC, Intel Xeon)."]}